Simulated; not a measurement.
{"material": "Fm-3m LuS(100) on Pmc2₁ AlGaN₂(100) [wurtzite (11-20)]", "family": "metals on semiconductors and insulators", "design": {"substrate": "AlGaN2", "film": "LuS", "fit": 1}, "method": "One abrupt interface between two stoichiometric slabs in vacuum, at 0 K, with the film strained to the substrate. Indices are on the axes of each space group's standard setting. Each crystal was relaxed beforehand in r²SCAN+rVV10 in VASP. The learned potential PET-MAD ranked its faces and endings, and with D3 chose the arrangement, and but for magnetic metals and some other magnets set the film's thinning and inner displacements and each slab's far face, which DFT holds as they are. r²SCAN+rVV10 in our DFT code (PAW, 480 eV, dipole correction) relaxed up to 6 Å on each side of the interface, and the same atoms of each slab alone, for up to three pairs of endings. The values are those of the pair with the highest work of separation less the cost of its two cuts, which is the potential's less what the bare slabs gain in DFT. Band edges are those of the unstrained bulk crystals in HSE06, plus any spin–orbit shift from r²SCAN in VASP, lined up by the atoms' potentials in each slab's middle, and followed to the interface along any field there.", "check_against_measurements": {"summary": "The barriers were compared with published measurements on 249 pairs, whatever face was measured and with a pair's two barriers related by its measured gap, and were 0.45 eV off for electrons and 0.53 for holes (root mean square), with the largest misses on wide gaps. Their differences between two substrates under one metal beat predicting none, though for electrons only narrowly without the gaps of over 5 eV, but those between two metals on one substrate didn't: they were 0.44 eV off against 0.38, though 70% of those measured at 0.2 eV or more had the right sign. The works were compared with those of 62 pairs, mostly from liquid drops on ceramics or glass and then raised by 28% (the median by which the solid metals' calculated surface energies exceed their liquids' measured surface tensions), and were 0.76 J/m² too high on average, most of all on nitrides, SiC and diamond, and their differences were worse than predicting none (1.04 against 0.54 J/m²). The dipole is unchecked. Where two metals' barriers were calculated to differ by 0.65 eV or more, the measured difference was typically a third of that, so a ranking of metals is the calculation's, and may not hold in real contacts. The 25 electron barriers that were calculated at 0.6 eV or less, with 1.5 eV or more for holes, were 0.5 eV too low on average. About a fifth of the library was added after this comparison: most of its magnets, ordered alloys and semimetals, every crystal of over 24 atoms, and those with Pr, Nd or a noble gas. Eleven electron barriers with those metals, seven of them Cr's, were then 0.77 eV off, or 0.43 without Cr on BN, which was 2.2 eV too low. Three more were stopped unfinished.", "properties": {"electron barrier": {"bar": "missed, with an error in a change of substrate of 0.63 eV, against a bar of 0.40 and 1.31 for predicting no change", "least_change_taken_as_resolved": "0.65 eV"}, "hole barrier": {"bar": "missed, with an error in a change of substrate of 0.80 eV, against a bar of 0.40 and 1.71 for predicting no change", "least_change_taken_as_resolved": "0.8 eV"}}, "failed": {"a barrier's change between two metals on one substrate": "an error of 0.44 eV, against a bar of 0.40 and 0.38 for predicting no change", "work of separation": "an error in a change of 1.04 J/m², against a bar of 0.45 and 0.54 for predicting no change"}}, "known_limit": "Against measurements of liquid metals on crystals with a gap, this method's works of separation did worse than predicting no change. They are those of ideal, clean faces, and can be many times the measured ones, above all on diamond, SiC and nitrides. Where our DFT code holds a lanthanide's 4f shell in the core, it uses pslibrary's PAW files with an added f projector. That projector was set by agreement with VASP, so a repeat in VASP isn't wholly independent.", "warnings": ["Under this face, AlGaN₂'s ordered cell has planes with unlike shares of Ga and Al, where a random alloy's are alike. So its bare levels and the values belong to this ordering and ending, and needn't be the alloy's.", "The 4f electrons of Lu are held in the core, as for a trivalent atom, by pslibrary's PAW files with an added f projector that was set by agreement with VASP.", "AlGaN₂ is a small ordered cell, which stands for a crystal whose mixed atoms are usually disordered. Its gap and band edges may differ from a random one's by a few tenths of an eV.", "Nothing tests how far the two crystals would react in time, or whether this interface could be grown. Other faces, endings or oxygen contents can give very different values."], "substrate": {"formula": "AlGaN2", "space_group": "Pmc2_1", "lattice_lengths_A": [3.141, 5.435, 5.088], "face": "(100)", "cells_in_the_ending": 1, "outer_planes_before_relaxing": "Al₂N₂, Ga₂N₂ at 1.6 Å", "on_the_relaxed_bare_face": "each element's outermost atom lies at a depth of 0.0 Å for N, 0.2 Å for Al and 1.5 Å for Ga", "hse06_gap_eV": 4.39, "r2scan_rvv10_gap_without_spin_orbit_coupling_eV": 3.55, "spin_orbit_coupling_included": true, "bare_ionisation_energy_eV": 6.69, "bare_electron_affinity_eV": 2.3}, "film": {"formula": "LuS", "space_group": "Fm-3m", "lattice_lengths_A": [5.339, 5.339, 5.339], "face": "(100)", "cells_in_the_ending": 1, "outer_planes_before_relaxing": "LuS, LuS at 2.7 Å", "on_the_relaxed_bare_face": "each element's outermost atom lies at a depth of 0.0 Å for S and 0.4 Å for Lu", "note": "The lattice lengths are the unstrained crystal's, and the bare levels the strained film's.", "bare_work_function_eV": 2.42}, "fit": "2 cells of LuS(100) on 1 of AlGaN₂(100), with [010] along [001], in 27.7 Å² and 68 atoms; the film is strained by +1.8% and −4.7% in the plane and +0.4% along its normal", "values": {"electron_barrier_eV": 0.53, "hole_barrier_eV": 3.86, "work_of_separation_J_per_m2": 2.33, "shortest_distance_across_A": 2.33, "interface_dipole_eV": -0.42}, "standard_errors": {}, "definitions": {"electron_barrier_eV": "The substrate's conduction edge less the Fermi level.", "hole_barrier_eV": "The Fermi level less the substrate's valence edge.", "work_of_separation_J_per_m2": "The energy to part the interface into two relaxed slabs, with the film still strained.", "shortest_distance_across_A": "The shortest distance between an atom of the substrate and one of the film.", "interface_dipole_eV": "How far joining raises the film's levels against the substrate's, from where a common vacuum level puts them."}, "search": ["the learned potential PET-MAD, with D3's dispersion, relaxed 32 placings of 2 pairs of endings, and has a work of separation of 2.46 J/m² for this one", "AlGaN₂ ends, before relaxing and in one cell of its face, in Al₂N₂, Ga₂N₂ at 1.6 Å", "LuS ends, before relaxing and in one cell of its face, in LuS, LuS at 2.7 Å", "AlGaN₂'s indices are on its ordered cell's axes, and its (100) is the (11-20) face of its parent wurtzite"], "other_endings": ["in the same DFT with AlGaN₂ ending in Ga₂N₂, Al₂N₂ at 1.6 Å, which ranks 0.21 J/m² behind: electron barrier 0.26 eV, hole barrier 4.13 eV, dipole −0.42 eV and work of separation 2.12 J/m², with a bare ionisation energy of 6.97 eV for AlGaN₂ and Lu–N nearest across (its joined cell's furthest atom, of Ga, moved 0.17 Å)"], "bonding": "shortest distance across 2.33 Å (Lu–N, the film's atom first); contacts within 1.17 times their covalent radii and 0.7 Å of both atoms' shortest: Lu–N 7.2 per nm² at 2.33 Å, S–Al 7.2 per nm² at 2.37 Å", "structure": {"cell_A": [[5.088, 0.0, 0.0], [0.0, 5.435, 0.0], [0.0, 0.0, 44.8]], "symbols": "Ga Ga N N Al Al N N Ga Ga N N Al Al N N Ga Ga N N Al Al N N Ga Ga N N Al Al N N Ga Ga N N Al Al N N Ga Ga N N Al Al N N Lu S Lu S Lu S Lu S Lu S Lu S Lu S Lu S Lu S Lu S", "substrate_atoms": 48, "positions_from_the_learned_potential_A": [[4.97, 4.7, 7.39], [2.42, 0.74, 7.39], [3.16, 4.48, 7.21], [0.62, 0.95, 7.21], [2.54, 3.6, 8.71], [0.0, 1.84, 8.71], [0.66, 3.59, 8.74], [3.2, 1.85, 8.74], [5.08, 4.53, 10.34], [2.54, 0.91, 10.34], [3.12, 4.48, 10.32], [0.58, 0.95, 10.32], [2.54, 3.62, 11.89], [5.09, 1.82, 11.89], [0.65, 3.58, 11.89], [3.19, 1.85, 11.89], [5.09, 4.52, 13.46], [2.54, 0.92, 13.46], [3.12, 4.49, 13.46], [0.58, 0.94, 13.46], [2.54, 3.62, 15.03], [5.09, 1.82, 15.03], [0.66, 3.58, 15.03], [3.2, 1.85, 15.03], [5.09, 4.52, 16.6], [2.54, 0.92, 16.6], [3.12, 4.49, 16.6], [0.58, 0.94, 16.6], [2.54, 3.62, 18.17], [5.09, 1.82, 18.17], [0.66, 3.58, 18.17], [3.2, 1.85, 18.17], [5.09, 4.52, 19.72], [2.54, 0.91, 19.72], [3.13, 4.5, 19.75], [0.59, 0.94, 19.75], [2.53, 3.61, 21.28], [5.08, 1.82, 21.27], [0.64, 3.59, 21.33], [3.19, 1.85, 21.33], [5.07, 4.54, 22.88], [2.53, 0.9, 22.88], [3.12, 4.49, 22.88], [0.58, 0.94, 22.88], [2.46, 3.51, 24.27], [5.01, 1.93, 24.27], [0.63, 3.61, 24.47], [3.18, 1.83, 24.47], [2.95, 1.36, 37.23], [2.95, 4.08, 37.59], [2.95, 4.08, 34.74], [2.95, 1.36, 34.66], [2.95, 1.36, 32.03], [2.95, 4.08, 32.03], [2.95, 4.06, 29.37], [2.95, 1.34, 29.36], [2.98, 1.39, 26.7], [2.98, 4.15, 26.57], [0.4, 4.08, 37.23], [0.4, 1.36, 37.59], [0.4, 1.36, 34.74], [0.4, 4.08, 34.66], [0.4, 4.08, 32.03], [0.4, 1.36, 32.03], [0.41, 1.38, 29.36], [0.41, 4.1, 29.36], [0.43, 4.05, 26.7], [0.44, 1.29, 26.57]], "relaxed_positions_A": [[4.97, 4.7, 7.39], [2.42, 0.74, 7.39], [3.16, 4.48, 7.21], [0.62, 0.95, 7.21], [2.54, 3.6, 8.71], [0.0, 1.84, 8.71], [0.66, 3.59, 8.74], [3.2, 1.85, 8.74], [5.08, 4.53, 10.34], [2.54, 0.91, 10.34], [3.12, 4.48, 10.32], [0.58, 0.95, 10.32], [2.54, 3.62, 11.89], [5.09, 1.82, 11.89], [0.65, 3.58, 11.89], [3.19, 1.85, 11.89], [5.09, 4.52, 13.46], [2.54, 0.92, 13.46], [3.12, 4.49, 13.46], [0.58, 0.94, 13.46], [2.54, 3.62, 15.03], [5.09, 1.82, 15.03], [0.66, 3.58, 15.03], [3.2, 1.85, 15.03], [5.09, 4.52, 16.6], [2.54, 0.92, 16.6], [3.12, 4.49, 16.6], [0.58, 0.94, 16.6], [2.54, 3.62, 18.17], [5.09, 1.82, 18.17], [0.66, 3.58, 18.17], [3.2, 1.85, 18.17], [5.09, 4.52, 19.74], [2.54, 0.92, 19.74], [3.13, 4.49, 19.74], [0.58, 0.94, 19.74], [2.54, 3.61, 21.3], [5.08, 1.82, 21.3], [0.65, 3.59, 21.32], [3.19, 1.84, 21.32], [5.08, 4.54, 22.91], [2.54, 0.9, 22.91], [3.13, 4.49, 22.88], [0.58, 0.94, 22.88], [2.49, 3.53, 24.33], [5.04, 1.91, 24.33], [0.66, 3.61, 24.44], [3.2, 1.83, 24.44], [3.02, 1.37, 37.21], [3.02, 4.09, 37.58], [3.02, 4.09, 34.72], [3.02, 1.38, 34.65], [3.02, 1.38, 32.01], [3.02, 4.09, 32.01], [3.02, 4.05, 29.29], [3.02, 1.33, 29.38], [3.05, 1.44, 26.73], [3.06, 4.18, 26.53], [0.48, 4.09, 37.21], [0.48, 1.37, 37.58], [0.48, 1.37, 34.72], [0.48, 4.09, 34.65], [0.48, 4.09, 32.01], [0.48, 1.38, 32.01], [0.48, 1.4, 29.29], [0.48, 4.12, 29.38], [0.51, 4.0, 26.73], [0.52, 1.25, 26.54]], "largest_force_eV_per_A": 0.069}, "run_times": ["structure search with the learned potential PET-MAD and D3 (68 atoms): 229 s on 16 vCPUs (AMD EPYC).", "r²SCAN+rVV10 potentials and edges of a bulk crystal in our DFT code (8 atoms): 5 s on 16 vCPUs (AMD EPYC).", "HSE06 band edges of a bulk crystal in our DFT code (8 atoms): 7 s on 16 vCPUs (AMD EPYC).", "r²SCAN+rVV10 relaxation of a slab in our DFT code, 3 runs (20 to 68 atoms): 47 to 485 s each on 16 vCPUs (AMD EPYC).", "r²SCAN+rVV10 single point of a slab in our DFT code, 3 runs (20 to 68 atoms): 23 to 424 s each on 16 vCPUs (AMD EPYC).", "r²SCAN+rVV10 relaxation of a slab in our DFT code, 2 runs (48 atoms): 25 to 46 s each on 16 vCPUs (AMD EPYC).", "r²SCAN+rVV10 single point of a slab in our DFT code, 2 runs (48 atoms): 29 to 37 s each on 16 vCPUs (AMD EPYC)."]}